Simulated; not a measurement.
{"formula": "Ba7In13", "space_group": "P-3m1", "property": "Bader charges", "method": {"name": "r²SCAN, with Bader's analysis of the density", "program": "our DFT code", "known_error": "In our tests on over 100 crystals, our DFT code's and VASP's mean charges of an element differed by 0.01 e in the median, and by about 0.3 e at most, in perchlorates, where our DFT code's match a calculation with all the electrons."}, "notes": ["Sites are numbered by element in the order of the structure's list, and are given only where an element's atoms differ by 0.05 e or more.", "A Bader charge is not an oxidation state: in a salt it's usually smaller, and in an alloy it also counts how the atoms share the space.", "Our own script averages the atoms' charges, and gives any maximum of the density on a bond between two like atoms of a non-metal or metalloid to those atoms.", "Electrons between the atoms, as in an electride, count as an atom's unless the density has a maximum there."], "values": {"mean_charges_e": {"Ba": 1.12, "In": -0.6}, "charges_of_unlike_sites_e": {"Ba1": 1.22, "Ba2": 1.1, "Ba3": 1.11, "Ba4": 1.09, "In1": -0.55, "In2": -0.93, "In3": -0.55, "In4": -0.54}, "mean_basin_volumes_Å3": {"Ba": 30.4, "In": 33.4}}, "structure": {"cell": {"a": 6.435, "c": 18.046}, "sites": [["Ba", "1a", 0, 0, 0], ["Ba", "2c", 0, 0, 0.3925], ["Ba", "2d", "1/3", "2/3", 0.1092], ["Ba", "2d", "1/3", "2/3", 0.3205], ["In", "2d", "1/3", "2/3", 0.6516], ["In", "2d", "1/3", "2/3", 0.9152], ["In", "3f", 0.5, 0, 0.5], ["In", "6i", 0.1591, 0.8409, 0.7875]], "relaxed_in": "r²SCAN", "starting_structure": "a guess, made by putting other elements into another crystal's structure, and relaxing or resizing it with learned potentials"}, "ground_state": {"method": "r²SCAN", "program": "our DFT code", "energy_above_hull_meV_per_atom": 57, "magnetic_order": "none"}, "run_times": {"this_property": ["Our DFT code, r²SCAN single point with Bader charges (20 atoms, 144 k-points): 30 s on 16 vCPUs (Intel Xeon)."]}}